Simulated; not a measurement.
{"reaction": "WOCl4 + BH3 → WH(BH2O)Cl4", "what": "Addition in the gas: the B–H bond of BH3 adds across W=O, with H going to W.", "about": "One reaction of two uncharged molecules in the gas. The first is a precursor for atomic layer or chemical vapour deposition, a fragment of one or the product of its earlier exchanges, and the other a co-reactant, etchant, by-product or radical that it may meet. Such reactions run where doses overlap, and are only analogues of those on a surface. The reaction was listed by rule, so the same pair may react faster in another way, and its molecules may never have been made. Each is taken as a monomer, though some, such as BH3 and many of Al's, dimerise. Formulas show which atoms are joined, and no multiple bonds.", "method": {"program": "PySCF 2.15.1, in Gaussian basis sets with density fitting. Elements beyond Kr have scalar-relativistic core potentials, and lighter ones no relativity.", "search": "The learned potential OrbMol-v2 searched each molecule's shapes, conformers and spins. It sought the path from random guesses with the bonds half made, and by drawing the free molecules together, and followed each saddle down on both sides. Isomers of one complex are taken to interconvert freely.", "structures": "The lowest few forms of each molecule and the lowest path's saddles were relaxed in ωB97X-D3(BJ), in def2-TZVP with def2-SVP on C and H. So were that path's intermediates, and the reactants' complex and the deepest one where the potential binds them by over 34 kJ/mol, in one whole spin. That functional also gave the harmonic vibrations (by finite differences), the dipoles, the Mayer bond orders and the Hirshfeld charges, whose free atoms are spherical, spin-restricted Hartree–Fock ones.", "energies": "Single points on those structures in def2-TZVPD, with no counterpoise correction. ωB97M-V is the main method, and each molecule has the spin that is lowest in it. Open shells are unrestricted, and so is a singlet saddle, pair's complex or molecule with a partly filled d shell, where ωB97X-D3(BJ) finds that lower. Those states were tested for stability only in that functional, from which the others start. The d⁰ molecules of Cr, Ru and Os were tested too, unless a doubt says otherwise, but are taken as open shells only where all four functionals prefer that by 8 kJ/mol or more, since exact exchange favours it. Other singlet molecules are restricted and untested. r²SCAN has no exact exchange, and usually puts barriers too low. Spin–orbit coupling is left out, but for the levels of free O, OH and halogen atoms, which are from separate first-order PBE0 runs in our DFT code.", "CCSD(T)": "On restricted Hartree–Fock orbitals with a frozen core, in def2-TZVPP, plus MP2's change on going to def2-QZVPP. It isn't extrapolated to a complete basis. Transition metals' outer s and p shells, and the d shells of Ga to Br and In to I, are correlated in these valence bases with no counterpoise correction, which overbinds their saddles and complexes (by up to 26 kJ/mol, or 39%, in a few tests in MP2).", "thermal_terms": "Ideal gases at 1 bar, of rigid rotors with unscaled harmonic vibrations, each in one conformer. The entropy of modes under about 100 cm⁻¹ is damped by Grimme's formula. All the methods share these terms.", "rates": "Transition-state theory from the free reactants over each saddle, with Eckart's tunnelling. That is in series with their meeting, as hard spheres 5 Å across, and with the products' parting, by detailed balance with such a meeting (or for a single product, with its falling apart at kT/h). They're forward rates, in the limit of high pressure, with any complex in a steady state. An error of 10 kJ/mol changes one eightfold at 300 °C. The shared entropies' error can be tenfold too, and isn't in the spread."}, "known_errors": ["Against measurements on small molecules, ωB97M-V missed three of our five marks. Its reaction enthalpies are off by 7 kJ/mol on average (8%) in 27 cases with no transition metal, which passed, and by 20 (24%) in 14 with one, which missed. Its 16 rates of abstraction are off threefold on average, which passed. Its 12 other rates are off twentyfold, and their changes between like cases by 106%, which missed. The worst are its only two of transition metals: Ti(NMe2)4 with NH3 is ten million times too slow, for no known reason, and Fe(CO)4 with H2, which changes spin, 20,000 times too fast. Its 20 activation energies are off by 7 kJ/mol (42%), which missed. In that order CCSD(T), which lacks that Ti case, is off by 6%, 16%, elevenfold, eightfold and 21%. Four more cases have no calculated rate. Nearly all the rates are of silanes and germanes, and none is of Mo, W, Ru, Rh or Ir, nor of an exchange between centres, a silylation, an addition to an oxo or a transfer of O.", "In 47 random cases with a rate, most of them small, a separate search from other random starts gave one over ten times higher in 1 (2%), by 300,000 times, and over ten times lower in 2.", "DFT refines only the potential's lowest saddle for a stage, unless that fails. "], "molecules": {"WOCl4": {"spin": "singlet", "charges_e": ["W +0.69"], "dipole_D": 0.46, "symmetry_number": 4}, "BH3": {"spin": "singlet", "reacting_bonds": ["B–H 1.20 Å, order 0.98"], "charges_e": ["B +0.18"], "dipole_D": 0.0, "symmetry_number": 6}, "WH(BH2O)Cl4": {"spin": "singlet", "reacting_bonds": ["W–H 1.68 Å, order 0.90", "B–O 1.36 Å, order 1.01"], "charges_e": ["W +0.61", "B +0.25"], "dipole_D": 2.28, "symmetry_number": 1}}, "the_parted_bond_in_the_product": "B–H 4.03 Å, order 0.00", "reaction_enthalpy_at_298_K_kJ_mol": {"ωB97M-V": -28.4, "PW6B95-D3(BJ)": -35.7, "PBE0-D3(BJ)": -35.5, "r²SCAN-D4": -31.0, "CCSD(T)": -12.8, "range": "22.9 kJ/mol, 80% of their mean size", "signs": "agree"}, "of_which_zero_point_kJ_mol": 9.3, "reaction_entropy_at_298_K_J_mol_K": -114.4, "ωB97M-V_reaction_free_energy_at_1_bar_kJ_mol": {"100 °C": 15.0, "200 °C": 27.5, "300 °C": 40.1, "400 °C": 52.5}, "paths": [{"whole_spin": "singlet", "tries": 192, "path": "The lowest found. A lower one may exist.", "stages": [{"saddle_between": "the reactants' complex and an intermediate with both the old and the new bonds, by descents in DFT", "imaginary_mode_cm-1": "145i", "enthalpy_over_the_free_reactants_at_298_K_kJ_mol": {"ωB97M-V": 6.4, "PW6B95-D3(BJ)": -3.0, "PBE0-D3(BJ)": -5.0, "r²SCAN-D4": -7.9, "CCSD(T)": 9.4, "range": "17.3 kJ/mol, of values near zero", "signs": "differ"}, "of_which_zero_point_kJ_mol": 9.6, "entropy_at_298_K_J_mol_K": -127.4, "parting": ["B–H 1.21 Å, order 0.90"], "forming": ["W–H 2.80 Å, order 0.08", "B–O 1.85 Å, order 0.36"], "charge_on_the_first_reactants_atoms_e": 0.21, "structure_Å": "W 0.00 0.00 0.00; Cl 2.10 -0.18 -0.84; Cl -1.86 0.03 -1.24; Cl 0.23 2.24 -0.33; Cl -0.04 -2.28 -0.04; O -0.40 0.13 1.64; B 1.02 0.17 2.82; H 1.93 0.09 2.02; H 0.76 -0.82 3.45; H 0.82 1.25 3.30"}, {"saddle_between": "an intermediate with both the old and the new bonds and the product, by descents in DFT", "imaginary_mode_cm-1": "96i", "enthalpy_over_the_free_reactants_at_298_K_kJ_mol": {"ωB97M-V": -14.8, "PW6B95-D3(BJ)": -22.0, "PBE0-D3(BJ)": -23.5, "r²SCAN-D4": -22.8, "CCSD(T)": -4.7, "range": "18.8 kJ/mol, 107% of their mean size", "signs": "agree"}, "of_which_zero_point_kJ_mol": 9.5, "entropy_at_298_K_J_mol_K": -135.3, "parting": ["B–H 2.35 Å, order 0.04"], "forming": ["W–H 1.71 Å, order 0.86", "B–O 1.39 Å, order 1.00"], "charge_on_the_first_reactants_atoms_e": -0.08, "structure_Å": "W 0.00 0.00 0.00; Cl 2.03 0.33 0.96; Cl -2.18 0.34 -0.72; Cl 0.72 1.38 -1.65; Cl -0.02 -1.98 -1.14; O -0.58 -0.64 1.62; B -0.97 0.22 2.63; H -0.13 0.62 3.38; H -0.50 1.48 0.70; H -2.14 0.47 2.72"}], "lowest_complexes_found": [{"what": "an intermediate with both the old and the new bonds", "enthalpy_over_the_free_reactants_at_298_K_kJ_mol": {"ωB97M-V": -42.4, "PW6B95-D3(BJ)": -60.2, "PBE0-D3(BJ)": -63.6, "r²SCAN-D4": -66.6, "range": "24.2 kJ/mol, 42% of their mean size", "signs": "agree"}, "entropy_at_298_K_J_mol_K": -151.0, "parting": ["B–H 1.34 Å, order 0.48"], "forming": ["W–H 1.90 Å, order 0.45", "B–O 1.52 Å, order 0.66"], "other_bonds_between_the_two": ["W–B 2.44 Å, order 0.30"], "charge_on_the_first_reactants_atoms_e": 0.12}]}], "rates": {"°C": [100, 200, 300, 400], "log10_rate_constant_cm3_per_molecule_and_s": {"ωB97M-V": [-14.0, -13.7, -13.5, -13.3], "PW6B95-D3(BJ)": [-12.7, -12.7, -12.7, -12.6], "PBE0-D3(BJ)": [-12.4, -12.5, -12.5, -12.5], "r²SCAN-D4": [-12.0, -12.2, -12.2, -12.3], "CCSD(T)": [-14.5, -14.1, -13.8, -13.6], "range": [2.5, 1.9, 1.6, 1.3]}, "ωB97M-V_log10_chance_per_collision": [-4.8, -4.6, -4.4, -4.3], "ωB97M-V_limited_at_300_°C_by": "a saddle", "ωB97M-V_tunnelling_factor_at_the_highest_saddle": [1.0, 1.0, 1.0, 1.0]}, "doubts": ["A single product has to lose its energy in collisions, so at a reactor's low pressure the rate can be far lower, or the product may fall apart in another way.", "Some of these results are doubtful; see the notes after them."], "notes_on_the_results": {"doubts": ["In ωB97X-D3(BJ) WH(BH2O)Cl4 has a singlet form at least 33 kJ/mol lower, in which a new B–Cl bond has formed, so it may not last."]}, "run_times": ["search over shapes, conformers and spins, with the learned potential OrbMol-v2, 3 runs (4 to 10 atoms): 12 to 48 s each on 4 vCPUs (AMD EPYC).", "ωB97X-D3(BJ) relaxations and vibrations, and single points in four functionals, in PySCF, 2 runs (6 to 10 atoms): 356 to 2,396 s each on 8 vCPUs (AMD EPYC).", "ωB97X-D3(BJ) relaxations and vibrations, and single points in four functionals, in PySCF (4 atoms): 14 s on 4 vCPUs (AMD EPYC).", "search for a reaction's path, with the learned potential OrbMol-v2, 2 runs (10 atoms): 155 to 385 s each on 16 vCPUs (AMD EPYC).", "ωB97X-D3(BJ) saddle search and vibrations, and single points in four functionals, in PySCF, 2 runs (10 atoms): 1,676 to 2,015 s each on 8 vCPUs (AMD EPYC).", "ωB97X-D3(BJ) relaxation of a complex, its vibrations, and single points in four functionals, in PySCF (10 atoms): 809 s on 8 vCPUs (AMD EPYC).", "CCSD(T) in a triple-zeta basis, and MP2 in that and a quadruple-zeta one, in PySCF, 3 runs (10 atoms): 1,611 to 2,194 s each on 16 vCPUs (AMD EPYC, Intel Xeon).", "CCSD(T) in a triple-zeta basis, and MP2 in that and a quadruple-zeta one, in PySCF (6 atoms): 892 s on 8 vCPUs (AMD EPYC).", "CCSD(T) in a triple-zeta basis, and MP2 in that and a quadruple-zeta one, in PySCF (4 atoms): 5 s on 4 vCPUs (AMD EPYC)."]}